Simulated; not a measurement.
{"title": "Electromigration through the bulk of Rh: activation energies and diffusion coefficients", "crystal": {"formula": "Rh", "structure": "fcc", "space group": "Fm-3m (225)", "r²SCAN conventional cell's edges in Å, and its angles": [3.801, 3.801, 3.801, 90.0, 90.0, 90.0]}, "method": "Plane-wave PAW DFT in our DFT code, in a periodic cell of 108 sites, at the perfect crystal's lattice at 0 K, with no spin–orbit coupling or zero-point energy. The learned potential PET-MAD proposed the starting structures, and gives none of the values. Structures and vibrations are r²SCAN's, without spin, with 0.25 eV of Gaussian smearing and k-points about 0.19 Å⁻¹ apart. Energies are single points on an interpolated mesh that is three times as fine, extrapolated from 0.15 eV of smearing to none, each with a search for lower electronic and magnetic states at 0.39 Å⁻¹. PBEsol and RPBE take those structures, scaled to their own volumes of the crystal. The smooth cutoff's middle is 450 eV in r²SCAN and 360 eV in the others. Each energy is corrected to zero pressure, by r²SCAN's stress and bulk modulus. Saddles are from climbing-image elastic bands, and each carrier counts only the lowest routes that were found.", "lab_check": "This method missed its lab check. The main method differed from the measured values of 12 energies of vacancies' formation and migration by 12% on average; 5 elements' activation energies of self-diffusion by 3% on average; 5 elements' diffusion coefficients at high temperatures by a factor of 6.9 on average (all too low); 7 tracers' activation energies in compounds by 27% on average (5 too high); and 4 tracers' diffusion coefficients in compounds by a factor of 110 on average (all too low). Those are in Al, Co, Cu, Mo, MoSi2, Ni2Si, Ni3Al, NiAl, TiAl and W, and we found no firm value for Ru, Rh or Ir. Only the compounds' tracers were outside our limits. Compounds were taken as exactly stoichiometric, though a slight excess of one element can move their energies by more than these misses.", "our_tests": "In r²SCAN, in five or six crystals of high symmetry, cells of over twice the size moved 24 single defects' formation energies by 2% on average (0.13 eV at most), and 10 vacancies' barriers by 2% (0.08 eV). One of those cells' 9 searches for an interstitial missed its lowest form, by 0.2 eV. Denser k-points moved such energies by under 1% on average, and prefactors by up to threefold. A second search, on another potential, repeated 20 of 20 defects' barriers, and VASP's single points differed on 13 by under 1% on average (0.04 eV at most). A search can still miss a lower form or route. ", "about": "A current moves atoms by biasing their diffusion, and this gives that diffusion through the bulk, from the listed carriers alone. Their walks' count of parallel paths can be threefold off. A narrow line's surfaces and boundaries are usually faster. An activation energy is the slope of an Arrhenius plot at 300 °C, and includes the carrier's formation. An element's D is its drift speed under a unit force on its atoms, times kT. A tracer's is less by its correlation factor. Defects are dilute and in equilibrium, which a real film may be far from at 400 °C or less. All methods take their entropies from r²SCAN's classical harmonic vibrations, with any under 1.0 THz raised to that, and with an even thermal expansion to first order. Electrons' and spins' entropies are left out. The temperatures stand for a working chip, an accelerated test and the hottest step in making its wiring, at zero pressure. The current's force isn't calculated here.", "by composition": {"pure": {"in any direction": {"each carrier's activation energy at its limiting saddle, eV": {"Rh vacancy": {"r²SCAN": 3.7, "PBEsol": 4.08, "RPBE": 3.43}, "divacancy": {"r²SCAN": 4.51, "PBEsol": 5.06, "RPBE": 4.2}}, "Rh": {"set mainly, in r²SCAN at 300 °C, by the": "Rh vacancy", "activation energy, eV": {"r²SCAN": 3.7, "PBEsol": 4.08, "RPBE": 3.43, "spread": "0.64 eV, or 17% of their mean size"}, "r²SCAN prefactor, cm²/s": 2.0, "r²SCAN activation volume, in atoms' volumes": 0.86, "log10 of D, in cm²/s": {"100 °C": {"r²SCAN": -49.7, "PBEsol": -54.8, "RPBE": -46.1, "spread": 8.7}, "300 °C": {"r²SCAN": -32.3, "PBEsol": -35.6, "RPBE": -29.9, "spread": 5.7}, "400 °C": {"r²SCAN": -27.4, "PBEsol": -30.3, "RPBE": -25.4, "spread": 4.9}}}}}}, "for reference, copper, calculated alike": {"set mainly, in r²SCAN at 300 °C, by the": "Cu vacancy", "activation energy, eV": {"r²SCAN": 1.96, "PBEsol": 2.07, "RPBE": 1.68, "spread": "0.39 eV, or 20% of their mean size"}, "r²SCAN prefactor, cm²/s": 0.05, "r²SCAN activation volume, in atoms' volumes": 0.83, "log10 of D, in cm²/s": {"100 °C": {"r²SCAN": -27.8, "PBEsol": -29.3, "RPBE": -24.1, "spread": 5.2}, "300 °C": {"r²SCAN": -18.6, "PBEsol": -19.5, "RPBE": -16.1, "spread": 3.4}, "400 °C": {"r²SCAN": -16.0, "PBEsol": -16.8, "RPBE": -13.9, "spread": 2.9}}}}